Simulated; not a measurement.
{"series": "Ideal strengths of zinc-blende GaAs", "what_changes": "the load", "about": "These values are gathered from the members' own records, and the series may have further members that aren't given here. A pair of members is compared in the methods that have both. The methods disagree on it if two put it in opposite orders, each by more than any stated margin, and it's otherwise too close to tell if one is within that margin. Signs are counted likewise. A percentage is null where the mean size is within the margin. Agreement between methods doesn't show that they're right.", "quantities": [{"quantity": "the peak stress, in GPa", "methods_and_checks": [{"for": ["tension along [1 0 0]", "tension along [1 1 0]", "tension along [1 1 1]", "tension along [2 1 0]", "tension along [2 1 1]", "tension along [2 2 1]"], "about": "The ideal strength is the first peak of the true stress against the engineering strain, along a path that keeps the cell's periodicity and the symmetry that the load leaves. It is an upper bound for a crystal with no defects, and real ones usually fail far below it. Each functional followed its own path in VASP 6.6.1 (a patched build), but any value of HSE06's is an estimate from a single point. On the cases calculated so far, the main method missed its check against published measurements, most of them taken from abstracts or at second hand: the limit in tension should be at least the strength of the best whiskers, nanowires and sheets, and was 2.4 times that at the median of 31 axes. But it was over 10% below in 5, mostly fcc metals along [1 1 0], whose measurements are themselves doubtful. Over all, the order was right in 84% of the pairs whose measurements differ by over 30%."}, {"for": ["compression along [1 0 0]", "compression along [1 1 0]", "compression along [1 1 1]", "uniaxial strain normal to (1 0 0)", "uniaxial strain normal to (1 1 0)", "uniaxial strain normal to (1 1 1)", "biaxial tension in (1 0 0)", "biaxial tension in (1 1 0)", "biaxial tension in (1 1 1)", "hydrostatic tension"], "about": "The ideal strength is the first peak of the true stress against the engineering strain, along a path that keeps the cell's periodicity and the symmetry that the load leaves. It is an upper bound for a crystal with no defects, and real ones usually fail far below it. Each functional followed its own path in VASP 6.6.1 (a patched build), but any value of HSE06's is an estimate from a single point. Values of this sort haven't been checked against measurements."}, {"for": ["shear on (0 0 1) along [1 0 0]", "shear on (0 0 1) along [1 1 0]", "shear on (1 1 0) along [0 0 1]", "shear on (1 1 0) along [1 -1 0]", "shear on (1 1 1) along [-1 -1 2]", "shear on (1 1 1) along [1 -1 0]", "shear on (1 1 1) along [1 1 -2]"], "about": "The ideal strength is the first peak of the true stress against the engineering strain, along a path that keeps the cell's periodicity and the symmetry that the load leaves. It is an upper bound for a crystal with no defects, and real ones usually fail far below it. Each functional followed its own path in VASP 6.6.1 (a patched build), but any value of HSE06's is an estimate from a single point. On the cases calculated so far, the main method missed its check against published measurements, most of them taken from abstracts or at second hand: a crystal's lowest limit in shear differed from the stress at an indenter's first pop-in by 38% (1.9 GPa) at the median of 22 crystals, and was the higher in 12, and the order was right in 83% of the pairs whose measurements differ by over 30%."}], "members": [{"member": "tension along [1 0 0]", "note": "HSE06's estimate is rough, since on its coarser k-mesh the same estimate of r²SCAN's own stress is 9% off.", "r2SCAN": 21.0, "PBEsol": 18.1, "RPBE": 15.7, "HSE06": 23.0}, {"member": "tension along [1 1 0]", "note": "HSE06's estimate is rough, since on its coarser k-mesh the same estimate of r²SCAN's own stress is 11% off.", "r2SCAN": 13.6, "PBEsol": 11.7, "RPBE": 10.9, "HSE06": 14.1}, {"member": "tension along [1 1 1]", "r2SCAN": 13.1, "PBEsol": 12.9, "RPBE": 9.56, "HSE06": 13.0}, {"member": "tension along [2 1 0]", "note": "HSE06's estimate is rough, since on its coarser k-mesh the same estimate of r²SCAN's own stress is 9% off.", "r2SCAN": 14.6, "PBEsol": 12.7, "RPBE": 11.6, "HSE06": 15.1}, {"member": "tension along [2 1 1]", "note": "HSE06's estimate is rough, since on its coarser k-mesh the same estimate of r²SCAN's own stress is 6% off.", "r2SCAN": 13.4, "PBEsol": 13.0, "RPBE": 9.91, "HSE06": 13.9}, {"member": "tension along [2 2 1]", "r2SCAN": 13.1, "PBEsol": 12.7, "RPBE": 9.74, "HSE06": 13.3}, {"member": "compression along [1 0 0]", "r2SCAN": 9.64, "PBEsol": 7.62, "RPBE": 8.1, "HSE06": 9.77}, {"member": "compression along [1 1 0]", "note": "In r²SCAN the path becomes unstable at about 15.0% strain and 25.1 GPa, which is 94% of its highest stress, by a long elastic wave that runs along about (0, 0, 1) in x, y and z and moves the atoms along (0, 1, 0). Beyond that the crystal would leave this path. It may fail there, or turn into a less symmetric form that carries more, which wasn't followed. HSE06's estimate is rough, since on its coarser k-mesh the same estimate of r²SCAN's own stress is 27% off.", "r2SCAN": 26.5, "PBEsol": 20.6, "RPBE": 20.5, "HSE06": 27.5}, {"member": "compression along [1 1 1]", "r2SCAN": 25.0, "PBEsol": 19.5, "RPBE": 19.2, "HSE06": 25.4}, {"member": "shear on (0 0 1) along [1 0 0]", "note": "HSE06's estimate is rough, since on its coarser k-mesh the same estimate of r²SCAN's own stress is 17% off.", "r2SCAN": 12.7, "PBEsol": 10.1, "RPBE": 10.2, "HSE06": 12.5}, {"member": "shear on (0 0 1) along [1 1 0]", "r2SCAN": 11.6, "PBEsol": 10.3, "RPBE": 8.85, "HSE06": 11.7}, {"member": "shear on (1 1 0) along [0 0 1]", "note": "HSE06's estimate is rough, since on its coarser k-mesh the same estimate of r²SCAN's own stress is 5% off.", "r2SCAN": 14.3, "PBEsol": 12.4, "RPBE": 10.5, "HSE06": 15.5}, {"member": "shear on (1 1 0) along [1 -1 0]", "note": "The peak is far out, so a distortion that the path forbids may well set in much earlier.", "r2SCAN": 7.45, "PBEsol": 5.66, "RPBE": 6.02, "HSE06": 7.71}, {"member": "shear on (1 1 1) along [-1 -1 2]", "r2SCAN": 10.6, "PBEsol": 8.85, "RPBE": 8.13, "HSE06": 10.6}, {"member": "shear on (1 1 1) along [1 -1 0]", "note": "HSE06's estimate is rough, since on its coarser k-mesh the same estimate of r²SCAN's own stress is 10% off.", "r2SCAN": 7.37, "PBEsol": 5.85, "RPBE": 6.06, "HSE06": 7.62}, {"member": "shear on (1 1 1) along [1 1 -2]", "note": "HSE06's estimate is rough, since on its coarser k-mesh the same estimate of r²SCAN's own stress is 10% off.", "r2SCAN": 6.37, "PBEsol": 5.03, "RPBE": 5.26, "HSE06": 7.05}, {"member": "uniaxial strain normal to (1 0 0)", "note": "HSE06's estimate is rough, since on its coarser k-mesh the same estimate of r²SCAN's own stress is 5% off.", "r2SCAN": 20.3, "PBEsol": 18.4, "RPBE": 15.2, "HSE06": 21.2}, {"member": "uniaxial strain normal to (1 1 0)", "r2SCAN": 14.8, "PBEsol": 14.3, "RPBE": 11.2, "HSE06": 15.0}, {"member": "uniaxial strain normal to (1 1 1)", "note": "In r²SCAN the path becomes unstable at about 14.3% strain and 12.7 GPa, which is 99% of its highest stress, by a long elastic wave that runs along about (0, 0, 1) in x, y and z and moves the atoms along (0, 0, -1). Beyond that the crystal would leave this path. It may fail there, or turn into a less symmetric form that carries more, which wasn't followed.", "r2SCAN": 12.8, "PBEsol": 12.5, "RPBE": 9.39, "HSE06": 12.7}, {"member": "biaxial tension in (1 0 0)", "note": "HSE06's estimate is rough, since on its coarser k-mesh the same estimate of r²SCAN's own stress is 8% off.", "r2SCAN": 11.8, "PBEsol": 9.26, "RPBE": 9.4, "HSE06": 12.0}, {"member": "biaxial tension in (1 1 0)", "r2SCAN": 12.6, "PBEsol": 12.0, "RPBE": 9.39, "HSE06": 12.9}, {"member": "biaxial tension in (1 1 1)", "r2SCAN": 12.9, "PBEsol": 12.3, "RPBE": 9.68, "HSE06": 13.0}, {"member": "hydrostatic tension", "r2SCAN": 11.1, "PBEsol": 10.6, "RPBE": 8.3, "HSE06": 11.1}], "agreement": {"margin": 0.2, "all methods": {"on_each_member's_sign": {"agree": 23, "disagree": 0}, "on_each_pair's_order": {"agree": 204, "disagree": 25, "too_close_to_tell": 24}}, "PBEsol against r2SCAN": {"on_each_member's_sign": {"agree": 23, "disagree": 0}, "on_each_pair's_order": {"agree": 220, "disagree": 13, "too_close_to_tell": 20}, "mean_difference": -1.75, "mean_absolute_difference_as_percent_of_the_mean_size": 12.7, "mean_absolute_difference_in_changes_between_members_as_percent_of_their_mean_size": 28.4}, "RPBE against r2SCAN": {"on_each_member's_sign": {"agree": 23, "disagree": 0}, "on_each_pair's_order": {"agree": 228, "disagree": 4, "too_close_to_tell": 21}, "mean_difference": -3.21, "mean_absolute_difference_as_percent_of_the_mean_size": 23.3, "mean_absolute_difference_in_changes_between_members_as_percent_of_their_mean_size": 28.0}, "HSE06 against r2SCAN": {"on_each_member's_sign": {"agree": 23, "disagree": 0}, "on_each_pair's_order": {"agree": 237, "disagree": 2, "too_close_to_tell": 14}, "mean_difference": 0.392, "mean_absolute_difference_as_percent_of_the_mean_size": 3.1, "mean_absolute_difference_in_changes_between_members_as_percent_of_their_mean_size": 9.7}}}, {"quantity": "the strain at the peak, in per cent", "methods_and_checks": [{"for": ["tension along [1 0 0]", "tension along [1 1 0]", "tension along [1 1 1]", "tension along [2 1 0]", "tension along [2 1 1]", "tension along [2 2 1]"], "about": "The ideal strength is the first peak of the true stress against the engineering strain, along a path that keeps the cell's periodicity and the symmetry that the load leaves. It is an upper bound for a crystal with no defects, and real ones usually fail far below it. Each functional followed its own path in VASP 6.6.1 (a patched build), but any value of HSE06's is an estimate from a single point. On the cases calculated so far, the main method missed its check against published measurements, most of them taken from abstracts or at second hand: the limit in tension should be at least the strength of the best whiskers, nanowires and sheets, and was 2.4 times that at the median of 31 axes. But it was over 10% below in 5, mostly fcc metals along [1 1 0], whose measurements are themselves doubtful. Over all, the order was right in 84% of the pairs whose measurements differ by over 30%."}, {"for": ["compression along [1 0 0]", "compression along [1 1 0]", "compression along [1 1 1]", "uniaxial strain normal to (1 0 0)", "uniaxial strain normal to (1 1 0)", "uniaxial strain normal to (1 1 1)", "biaxial tension in (1 0 0)", "biaxial tension in (1 1 0)", "biaxial tension in (1 1 1)", "hydrostatic tension"], "about": "The ideal strength is the first peak of the true stress against the engineering strain, along a path that keeps the cell's periodicity and the symmetry that the load leaves. It is an upper bound for a crystal with no defects, and real ones usually fail far below it. Each functional followed its own path in VASP 6.6.1 (a patched build), but any value of HSE06's is an estimate from a single point. Values of this sort haven't been checked against measurements."}, {"for": ["shear on (0 0 1) along [1 0 0]", "shear on (0 0 1) along [1 1 0]", "shear on (1 1 0) along [0 0 1]", "shear on (1 1 0) along [1 -1 0]", "shear on (1 1 1) along [-1 -1 2]", "shear on (1 1 1) along [1 -1 0]", "shear on (1 1 1) along [1 1 -2]"], "about": "The ideal strength is the first peak of the true stress against the engineering strain, along a path that keeps the cell's periodicity and the symmetry that the load leaves. It is an upper bound for a crystal with no defects, and real ones usually fail far below it. Each functional followed its own path in VASP 6.6.1 (a patched build), but any value of HSE06's is an estimate from a single point. On the cases calculated so far, the main method missed its check against published measurements, most of them taken from abstracts or at second hand: a crystal's lowest limit in shear differed from the stress at an indenter's first pop-in by 38% (1.9 GPa) at the median of 22 crystals, and was the higher in 12, and the order was right in 83% of the pairs whose measurements differ by over 30%."}], "members": [{"member": "tension along [1 0 0]", "note": "HSE06's estimate is rough, since on its coarser k-mesh the same estimate of r²SCAN's own stress is 9% off.", "r2SCAN": 32.5, "PBEsol": 28.8, "RPBE": 30.0}, {"member": "tension along [1 1 0]", "note": "HSE06's estimate is rough, since on its coarser k-mesh the same estimate of r²SCAN's own stress is 11% off.", "r2SCAN": 25.0, "PBEsol": 20.0, "RPBE": 25.0}, {"member": "tension along [1 1 1]", "r2SCAN": 15.0, "PBEsol": 16.0, "RPBE": 14.0}, {"member": "tension along [2 1 0]", "note": "HSE06's estimate is rough, since on its coarser k-mesh the same estimate of r²SCAN's own stress is 9% off.", "r2SCAN": 25.0, "PBEsol": 21.0, "RPBE": 25.0}, {"member": "tension along [2 1 1]", "note": "HSE06's estimate is rough, since on its coarser k-mesh the same estimate of r²SCAN's own stress is 6% off.", "r2SCAN": 17.5, "PBEsol": 18.8, "RPBE": 16.3}, {"member": "tension along [2 2 1]", "r2SCAN": 17.5, "PBEsol": 20.0, "RPBE": 15.8}, {"member": "compression along [1 0 0]", "r2SCAN": 20.0, "PBEsol": 18.0, "RPBE": 20.0}, {"member": "compression along [1 1 0]", "note": "In r²SCAN the path becomes unstable at about 15.0% strain and 25.1 GPa, which is 94% of its highest stress, by a long elastic wave that runs along about (0, 0, 1) in x, y and z and moves the atoms along (0, 1, 0). Beyond that the crystal would leave this path. It may fail there, or turn into a less symmetric form that carries more, which wasn't followed. HSE06's estimate is rough, since on its coarser k-mesh the same estimate of r²SCAN's own stress is 27% off.", "r2SCAN": 16.6, "PBEsol": 16.0, "RPBE": 16.0}, {"member": "compression along [1 1 1]", "r2SCAN": 20.0, "PBEsol": 18.0, "RPBE": 20.0}, {"member": "shear on (0 0 1) along [1 0 0]", "note": "HSE06's estimate is rough, since on its coarser k-mesh the same estimate of r²SCAN's own stress is 17% off.", "r2SCAN": 29.9, "PBEsol": 26.4, "RPBE": 28.0}, {"member": "shear on (0 0 1) along [1 1 0]", "r2SCAN": 28.0, "PBEsol": 28.0, "RPBE": 28.0}, {"member": "shear on (1 1 0) along [0 0 1]", "note": "HSE06's estimate is rough, since on its coarser k-mesh the same estimate of r²SCAN's own stress is 5% off.", "r2SCAN": 31.5, "PBEsol": 29.8, "RPBE": 28.0}, {"member": "shear on (1 1 0) along [1 -1 0]", "note": "The peak is far out, so a distortion that the path forbids may well set in much earlier.", "r2SCAN": 42.0, "PBEsol": 28.0, "RPBE": 35.0}, {"member": "shear on (1 1 1) along [-1 -1 2]", "r2SCAN": 28.0, "PBEsol": 28.0, "RPBE": 28.0}, {"member": "shear on (1 1 1) along [1 -1 0]", "note": "HSE06's estimate is rough, since on its coarser k-mesh the same estimate of r²SCAN's own stress is 10% off.", "r2SCAN": 31.5, "PBEsol": 28.0, "RPBE": 29.9}, {"member": "shear on (1 1 1) along [1 1 -2]", "note": "HSE06's estimate is rough, since on its coarser k-mesh the same estimate of r²SCAN's own stress is 10% off.", "r2SCAN": 35.0, "PBEsol": 28.0, "RPBE": 31.5}, {"member": "uniaxial strain normal to (1 0 0)", "note": "HSE06's estimate is rough, since on its coarser k-mesh the same estimate of r²SCAN's own stress is 5% off.", "r2SCAN": 36.0, "PBEsol": 33.0, "RPBE": 33.0}, {"member": "uniaxial strain normal to (1 1 0)", "r2SCAN": 24.0, "PBEsol": 24.0, "RPBE": 24.0}, {"member": "uniaxial strain normal to (1 1 1)", "note": "In r²SCAN the path becomes unstable at about 14.3% strain and 12.7 GPa, which is 99% of its highest stress, by a long elastic wave that runs along about (0, 0, 1) in x, y and z and moves the atoms along (0, 0, -1). Beyond that the crystal would leave this path. It may fail there, or turn into a less symmetric form that carries more, which wasn't followed.", "r2SCAN": 15.0, "PBEsol": 15.0, "RPBE": 13.8}, {"member": "biaxial tension in (1 0 0)", "note": "HSE06's estimate is rough, since on its coarser k-mesh the same estimate of r²SCAN's own stress is 8% off.", "r2SCAN": 21.1, "PBEsol": 16.0, "RPBE": 20.0}, {"member": "biaxial tension in (1 1 0)", "r2SCAN": 16.0, "PBEsol": 18.0, "RPBE": 16.0}, {"member": "biaxial tension in (1 1 1)", "r2SCAN": 20.0, "PBEsol": 20.0, "RPBE": 20.0}, {"member": "hydrostatic tension", "r2SCAN": 14.0, "PBEsol": 14.0, "RPBE": 14.0}], "agreement": {"margin": 2.0, "all methods": {"on_each_member's_sign": {"agree": 23, "disagree": 0}, "on_each_pair's_order": {"agree": 168, "disagree": 3, "too_close_to_tell": 82}}, "PBEsol against r2SCAN": {"on_each_member's_sign": {"agree": 23, "disagree": 0}, "on_each_pair's_order": {"agree": 172, "disagree": 3, "too_close_to_tell": 78}, "mean_difference": -2.1, "mean_absolute_difference_as_percent_of_the_mean_size": 11.0, "mean_absolute_difference_in_changes_between_members_as_percent_of_their_mean_size": 41.1}, "RPBE against r2SCAN": {"on_each_member's_sign": {"agree": 23, "disagree": 0}, "on_each_pair's_order": {"agree": 207, "disagree": 0, "too_close_to_tell": 46}, "mean_difference": -1.3, "mean_absolute_difference_as_percent_of_the_mean_size": 5.3, "mean_absolute_difference_in_changes_between_members_as_percent_of_their_mean_size": 18.9}}}]}